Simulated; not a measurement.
{"series": "Adsorption of HNMe2 on the hydroxylated (100) faces of Si and Ge", "what_changes": "the share of Ge", "about": "These values are gathered from the members' own records, and the series may have further members that aren't given here. A pair of members is compared in the methods that have both. The methods disagree on it if two put it in opposite orders, each by more than any stated margin, and it's otherwise too close to tell if one is within that margin. Signs are counted likewise. A percentage is null where the mean size is within the margin. Agreement between methods doesn't show that they're right.", "quantities": [{"quantity": "adsorption energy, in eV", "methods_and_checks": ["Plane-wave PAW DFT, with one adsorbate in a periodic slab's cell. A learned potential proposed the poses, r²SCAN+rVV10 relaxed the best, and the other functionals took its lowest structure, which they relaxed again on metals and left as it was elsewhere, so another form may be lower in them. Each value is for the lowest structure found in which the adsorbate stays whole, counted from the clean slab and the free adsorbate, and is negative for binding. A member that reacted in every start, or in effect in its lowest structure, is missing. Reactions weren't searched for and no barrier was calculated, so a member with no remark on a lower product may be only metastable too. Members can also differ in their cell, as each one's coverage shows, and unlike surfaces in their slab's thickness and in how fully they're ended."], "members": [{"member": "Si(100)-(2×1), with one OH and one H on each dimer, and every OH on the same side of the row", "note": "0.8 per nm²; hydrogen-bonded; counted from a metastable form of the clean slab; its class is unchecked against measurements", "r²SCAN+rVV10": -0.84, "rev-vdW-DF2": -0.84, "RPBE-D3": -0.78, "HSE06-D3": -0.84, "ωB97M-V": -0.76}, {"member": "Si₀.₅Ge₀.₅(100), with OH on each dimer's Si and H on its Ge, on alternate sides of the row", "note": "0.8 per nm²; hydrogen-bonded; its class is unchecked against measurements", "r²SCAN+rVV10": -0.82, "rev-vdW-DF2": -0.81, "RPBE-D3": -0.78, "HSE06-D3": -0.82, "ωB97M-V": -0.75}, {"member": "Ge(100)-(2×1), with one OH and one H on each dimer, and every OH on the same side of the row", "note": "0.8 per nm²; hydrogen-bonded; its class is unchecked against measurements", "r²SCAN+rVV10": -0.82, "rev-vdW-DF2": -0.81, "RPBE-D3": -0.76, "HSE06-D3": -0.81, "ωB97M-V": -0.74}], "agreement": {"margin": 0.05, "all methods": {"on_each_member's_sign": {"agree": 3, "disagree": 0}, "on_each_pair's_order": {"agree": 0, "disagree": 0, "too_close_to_tell": 3}}, "rev-vdW-DF2 against r²SCAN+rVV10": {"on_each_member's_sign": {"agree": 3, "disagree": 0}, "on_each_pair's_order": {"agree": 0, "disagree": 0, "too_close_to_tell": 3}, "mean_difference": 0.00667, "mean_absolute_difference_as_percent_of_the_mean_size": 0.8, "mean_absolute_difference_in_changes_between_members_as_percent_of_their_mean_size": null}, "RPBE-D3 against r²SCAN+rVV10": {"on_each_member's_sign": {"agree": 3, "disagree": 0}, "on_each_pair's_order": {"agree": 0, "disagree": 0, "too_close_to_tell": 3}, "mean_difference": 0.0533, "mean_absolute_difference_as_percent_of_the_mean_size": 6.5, "mean_absolute_difference_in_changes_between_members_as_percent_of_their_mean_size": null}, "HSE06-D3 against r²SCAN+rVV10": {"on_each_member's_sign": {"agree": 3, "disagree": 0}, "on_each_pair's_order": {"agree": 0, "disagree": 0, "too_close_to_tell": 3}, "mean_difference": 0.00333, "mean_absolute_difference_as_percent_of_the_mean_size": 0.4, "mean_absolute_difference_in_changes_between_members_as_percent_of_their_mean_size": null}, "ωB97M-V against r²SCAN+rVV10": {"on_each_member's_sign": {"agree": 3, "disagree": 0}, "on_each_pair's_order": {"agree": 0, "disagree": 0, "too_close_to_tell": 3}, "mean_difference": 0.0767, "mean_absolute_difference_as_percent_of_the_mean_size": 9.3, "mean_absolute_difference_in_changes_between_members_as_percent_of_their_mean_size": null}}}]}